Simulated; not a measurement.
{"reaction": "MoOCl4 + Al(N(CH3)2)3 → MoO(N(CH3)2)Cl3 + Al(N(CH3)2)2Cl", "what": "Exchange of ligands in the gas: Cl on Mo changes places with N(CH3)2 on the Al of Al(N(CH3)2)3.", "about": "One reaction of two uncharged molecules in the gas. The first is a precursor for atomic layer or chemical vapour deposition, a fragment of one or the product of its earlier exchanges, and the other a co-reactant, etchant, by-product or radical that it may meet. Such reactions run where doses overlap, and are only analogues of those on a surface. The reaction was listed by rule, so the same pair may react faster in another way, and its molecules may never have been made. Each is taken as a monomer, though some, such as BH3 and many of Al's, dimerise. Formulas show which atoms are joined, and no multiple bonds.", "method": {"program": "PySCF 2.15.1, in Gaussian basis sets with density fitting. Elements beyond Kr have scalar-relativistic core potentials, and lighter ones no relativity.", "search": "The learned potential OrbMol-v2 searched each molecule's shapes, conformers and spins. It sought the path from random guesses with the bonds half made, and by drawing the free molecules together, and followed each saddle down on both sides. Isomers of one complex are taken to interconvert freely.", "structures": "The lowest few forms of each molecule and the lowest path's saddles were relaxed in ωB97X-D3(BJ), in def2-TZVP with def2-SVP on C and H. So were that path's intermediates, and the reactants' complex and the deepest one where the potential binds them by over 34 kJ/mol, in one whole spin. That functional also gave the harmonic vibrations (by finite differences), the dipoles, the Mayer bond orders and the Hirshfeld charges, whose free atoms are spherical, spin-restricted Hartree–Fock ones. A structure that is marked as repeated is ωB97X-V's instead, as are its vibrations.", "energies": "Single points on those structures in def2-TZVPD, with no counterpoise correction. ωB97M-V is the main method, and each molecule has the spin that is lowest in it. Open shells are unrestricted, and so is a singlet saddle, pair's complex or molecule with a partly filled d shell, where ωB97X-D3(BJ) finds that lower. Those states were tested for stability only in that functional, from which the others start. The d⁰ molecules of Cr, Ru and Os were tested too, unless a doubt says otherwise, but are taken as open shells only where all four functionals prefer that by 8 kJ/mol or more, since exact exchange favours it. Other singlet molecules are restricted and untested. r²SCAN has no exact exchange, and usually puts barriers too low. Spin–orbit coupling is left out, but for the levels of free O, OH and halogen atoms, which are from separate first-order PBE0 runs in our DFT code.", "thermal_terms": "Ideal gases at 1 bar, of rigid rotors with unscaled harmonic vibrations, each in one conformer. The entropy of modes under about 100 cm⁻¹ is damped by Grimme's formula. All the methods share these terms.", "rates": "Transition-state theory from the free reactants over each saddle, with Eckart's tunnelling. That is in series with their meeting, as hard spheres 5 Å across, and with the products' parting, by detailed balance with such a meeting (or for a single product, with its falling apart at kT/h). They're forward rates, in the limit of high pressure, with any complex in a steady state. An error of 10 kJ/mol changes one eightfold at 300 °C. The shared entropies' error can be tenfold too, and isn't in the spread."}, "known_errors": ["Against measurements on small molecules, ωB97M-V missed three of our five marks. Its reaction enthalpies are off by 7 kJ/mol on average (8%) in 27 cases with no transition metal, which passed, and by 20 (24%) in 14 with one, which missed. Its 16 rates of abstraction are off threefold on average, which passed. Its 12 other rates are off twentyfold, and their changes between like cases by 106%, which missed. The worst are its only two of transition metals: Ti(NMe2)4 with NH3 is ten million times too slow, for no known reason, and Fe(CO)4 with H2, which changes spin, 20,000 times too fast. Its 20 activation energies are off by 7 kJ/mol (42%), which missed. In that order CCSD(T), which lacks that Ti case, is off by 6%, 16%, elevenfold, eightfold and 21%. Four more cases have no calculated rate. Nearly all the rates are of silanes and germanes, and none is of Mo, W, Ru, Rh or Ir, nor of an exchange between centres, a silylation, an addition to an oxo or a transfer of O.", "In 47 random cases with a rate, most of them small, a separate search from other random starts gave one over ten times higher in 1 (2%), by 300,000 times, and over ten times lower in 2.", "DFT refines only the potential's lowest saddle for a stage, unless that fails. "], "molecules": {"MoOCl4": {"spin": "singlet", "reacting_bonds": ["Mo–Cl 2.27 Å, order 1.09"], "charges_e": ["Mo +0.82"], "dipole_D": 0.01, "symmetry_number": 4}, "Al(N(CH3)2)3": {"spin": "singlet", "reacting_bonds": ["Al–N 1.78 Å, order 1.11"], "charges_e": ["Al +0.58"], "dipole_D": 0.0, "symmetry_number": 6}, "MoO(N(CH3)2)Cl3": {"spin": "singlet", "reacting_bonds": ["Mo–N 1.86 Å, order 1.27"], "charges_e": ["Mo +0.80"], "dipole_D": 6.67, "symmetry_number": 1}, "Al(N(CH3)2)2Cl": {"spin": "singlet", "reacting_bonds": ["Al–Cl 2.10 Å, order 1.13"], "charges_e": ["Al +0.57"], "dipole_D": 2.26, "symmetry_number": 2}}, "reaction_enthalpy_at_298_K_kJ_mol": {"ωB97M-V": -130.0, "PW6B95-D3(BJ)": -121.0, "PBE0-D3(BJ)": -125.6, "r²SCAN-D4": -119.1, "range": "10.9 kJ/mol, 9% of their mean size", "signs": "agree"}, "of_which_zero_point_kJ_mol": 1.4, "reaction_entropy_at_298_K_J_mol_K": 30.4, "ωB97M-V_reaction_free_energy_at_1_bar_kJ_mol": {"100 °C": -141.0, "200 °C": -143.5, "300 °C": -146.0, "400 °C": -148.4}, "paths": [{"whole_spin": "singlet", "tries": 104, "path": "The lowest found. A lower one may exist.", "stages": [{"repeated": "So it was repeated in ωB97X-V, which gave any structure and vibrations here. ", "saddle_between": "the reactants' complex and the products' complex, by descents in DFT", "imaginary_mode_cm-1": "37i", "enthalpy_over_the_free_reactants_at_298_K_kJ_mol": {"ωB97M-V": -89.4, "PW6B95-D3(BJ)": -97.4, "PBE0-D3(BJ)": -91.8, "r²SCAN-D4": -99.2, "range": "9.8 kJ/mol, 10% of their mean size", "signs": "agree"}, "of_which_zero_point_kJ_mol": 5.6, "entropy_at_298_K_J_mol_K": -211.2, "parting": ["Mo–Cl 2.63 Å, order 0.60", "Al–N 2.01 Å, order 0.53"], "forming": ["Mo–N 2.21 Å, order 0.61", "Al–Cl 2.27 Å, order 0.66"], "charge_on_the_first_reactants_atoms_e": 0.02, "structure_Å": "Mo 0.00 0.00 0.00; Cl 0.02 2.13 0.82; Cl 1.23 -0.43 1.90; Cl 0.70 -2.12 -0.61; Cl -1.52 1.14 -1.82; O -1.49 -0.58 0.35; Al 0.37 2.17 -2.54; C -0.51 1.23 -5.16; H -1.13 1.79 -5.89; H 0.13 0.54 -5.74; H -1.20 0.62 -4.55; N 0.26 2.14 -4.33; C 1.09 3.01 -5.14; H 1.81 2.44 -5.77; H 1.67 3.70 -4.51; H 0.49 3.63 -5.84; C 2.63 0.78 -1.13; H 3.27 1.30 -1.86; H 2.58 1.38 -0.22; H 3.09 -0.19 -0.89; N 1.27 0.58 -1.71; C 1.42 -0.33 -2.88; H 0.43 -0.60 -3.28; H 1.95 -1.25 -2.60; H 1.98 0.18 -3.68; C 0.04 4.89 -2.44; H 0.68 5.66 -2.92; H -0.68 4.54 -3.20; H -0.54 5.39 -1.63; N 0.83 3.78 -1.92; C 1.79 4.25 -0.94; H 2.47 5.01 -1.39; H 1.30 4.73 -0.07; H 2.42 3.44 -0.56"}], "lowest_complexes_found": [{"what": "a partly reacted form", "enthalpy_over_the_free_reactants_at_298_K_kJ_mol": {"ωB97M-V": -100.5, "PW6B95-D3(BJ)": -103.8, "PBE0-D3(BJ)": -97.9, "r²SCAN-D4": -104.1, "range": "6.2 kJ/mol, 6% of their mean size", "signs": "agree"}, "entropy_at_298_K_J_mol_K": -193.1, "parting": ["Mo–Cl 2.49 Å, order 0.71", "Al–N 1.93 Å, order 0.62"], "forming": ["Mo–N 2.35 Å, order 0.44", "Al–Cl 2.31 Å, order 0.57"], "charge_on_the_first_reactants_atoms_e": 0.19}]}], "rates": {"°C": [100, 200, 300, 400], "log10_rate_constant_cm3_per_molecule_and_s": {"ωB97M-V": [-9.7, -9.6, -9.7, -10.1], "PW6B95-D3(BJ)": [-9.7, -9.6, -9.6, -9.8], "PBE0-D3(BJ)": [-9.7, -9.6, -9.6, -10.0], "r²SCAN-D4": [-9.7, -9.6, -9.6, -9.7], "range": [0.0, 0.0, 0.1, 0.4]}, "ωB97M-V_log10_chance_per_collision": [0.0, 0.0, -0.1, -0.6], "ωB97M-V_limited_at_300_°C_by": "the reactants' meeting, so this is only a ceiling, and the need to line up can make the real rate far lower", "ωB97M-V_tunnelling_factor_at_the_highest_saddle": [1.0, 1.0, 1.0, 1.0]}, "doubts": ["Some of these results are doubtful; see the notes after them."], "notes_on_the_results": {"doubts": ["Its highest saddle lies below the free reactants in electronic energy, where transition-state theory overstates the rate. No barrier was sought on the way into the complex before it."]}, "run_times": ["search over shapes, conformers and spins, with the learned potential OrbMol-v2, 3 runs (6 to 20 atoms): 31 to 64 s each on 4 vCPUs (AMD EPYC).", "ωB97X-D3(BJ) relaxations and vibrations, and single points in four functionals, in PySCF, 3 runs (6 to 20 atoms): 326 to 1,508 s each on 8 vCPUs (AMD EPYC).", "search over shapes, conformers and spins, with the learned potential OrbMol-v2 (28 atoms): 123 s on 16 vCPUs (AMD EPYC).", "ωB97X-D3(BJ) relaxations and vibrations, and single points in four functionals, in PySCF (28 atoms): 1,302 s on 16 vCPUs (AMD EPYC).", "search for a reaction's path, with the learned potential OrbMol-v2 (34 atoms): 3,144 s on 16 vCPUs (AMD EPYC).", "ωB97X-D3(BJ) saddle search and vibrations, and single points in four functionals, in PySCF (34 atoms): 17,631 s on 32 vCPUs (AMD EPYC).", "ωB97X-V saddle search and vibrations, and single points in four functionals, in PySCF (34 atoms): 42,281 s on 32 vCPUs (AMD EPYC).", "ωB97X-D3(BJ) relaxation of a complex, in PySCF (34 atoms): 7,851 s on 32 vCPUs (Intel Xeon).", "ωB97X-D3(BJ) relaxation of a complex, its vibrations, and single points in four functionals, in PySCF (34 atoms): 15,865 s on 32 vCPUs (AMD EPYC)."]}